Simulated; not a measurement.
{"material": "Fm-3m ZrN(100) on Fm-3m SrO(100)", "family": "metals on semiconductors and insulators", "design": {"substrate": "SrO", "film": "ZrN", "fit": 1}, "method": "One abrupt interface between two stoichiometric slabs in vacuum, at 0 K, with the film strained to the substrate. Indices are on the axes of each space group's standard setting. Each crystal was relaxed beforehand in r²SCAN+rVV10 in VASP. The learned potential PET-MAD ranked its faces and endings, and with D3 chose the arrangement, and but for magnetic metals and some other magnets set the film's thinning and inner displacements and each slab's far face, which DFT holds as they are. r²SCAN+rVV10 in our DFT code (PAW, 480 eV, dipole correction) relaxed up to 6 Å on each side of the interface, and the same atoms of each slab alone, for up to three pairs of endings. The values are those of the pair with the highest work of separation less the cost of its two cuts, which is the potential's less what the bare slabs gain in DFT. Band edges are those of the unstrained bulk crystals in HSE06, plus any spin–orbit shift from r²SCAN in VASP, lined up by the atoms' potentials in each slab's middle, and followed to the interface along any field there.", "check_against_measurements": {"summary": "The barriers were compared with published measurements on 249 pairs, whatever face was measured and with a pair's two barriers related by its measured gap, and were 0.45 eV off for electrons and 0.53 for holes (root mean square), with the largest misses on wide gaps. Their differences between two substrates under one metal beat predicting none, though for electrons only narrowly without the gaps of over 5 eV, but those between two metals on one substrate didn't: they were 0.44 eV off against 0.38, though 70% of those measured at 0.2 eV or more had the right sign. The works were compared with those of 62 pairs, mostly from liquid drops on ceramics or glass and then raised by 28% (the median by which the solid metals' calculated surface energies exceed their liquids' measured surface tensions), and were 0.76 J/m² too high on average, most of all on nitrides, SiC and diamond, and their differences were worse than predicting none (1.04 against 0.54 J/m²). The dipole is unchecked. Where two metals' barriers were calculated to differ by 0.65 eV or more, the measured difference was typically a third of that, so a ranking of metals is the calculation's, and may not hold in real contacts. The 25 electron barriers that were calculated at 0.6 eV or less, with 1.5 eV or more for holes, were 0.5 eV too low on average. About a fifth of the library was added after this comparison: most of its magnets, ordered alloys and semimetals, every crystal of over 24 atoms, and those with Pr, Nd or a noble gas. Eleven electron barriers with those metals, seven of them Cr's, were then 0.77 eV off, or 0.43 without Cr on BN, which was 2.2 eV too low. Three more were stopped unfinished.", "properties": {"electron barrier": {"bar": "missed, with an error in a change of substrate of 0.63 eV, against a bar of 0.40 and 1.31 for predicting no change", "least_change_taken_as_resolved": "0.65 eV"}, "hole barrier": {"bar": "missed, with an error in a change of substrate of 0.80 eV, against a bar of 0.40 and 1.71 for predicting no change", "least_change_taken_as_resolved": "0.8 eV"}}, "failed": {"a barrier's change between two metals on one substrate": "an error of 0.44 eV, against a bar of 0.40 and 0.38 for predicting no change", "work of separation": "an error in a change of 1.04 J/m², against a bar of 0.45 and 0.54 for predicting no change"}}, "known_limit": "Against measurements of liquid metals on crystals with a gap, this method's works of separation did worse than predicting no change. They are those of ideal, clean faces, and can be many times the measured ones, above all on diamond, SiC and nitrides. Our DFT code often warns that a k-mesh, which is shifted off Γ, lacks the crystal's symmetry. For 107 bulk crystals with that warning, the HSE06 gaps were within 0.1 eV of VASP's. Its effect on the slabs is untested.", "warnings": ["Nothing tests how far the two crystals would react in time, or whether this interface could be grown. Other faces, endings or oxygen contents can give very different values."], "caution": "Some of these results are doubtful; see the notes after them.", "substrate": {"formula": "SrO", "space_group": "Fm-3m", "lattice_lengths_A": [5.149, 5.149, 5.149], "face": "(100)", "cells_in_the_ending": 1, "outer_planes_before_relaxing": "SrO, SrO at 2.6 Å", "on_the_relaxed_bare_face": "each element's outermost atom lies at a depth of 0.0 Å for Sr and 0.1 Å for O", "hse06_gap_eV": 4.77, "r2scan_rvv10_gap_without_spin_orbit_coupling_eV": 3.75, "spin_orbit_coupling_included": true, "bare_ionisation_energy_eV": 4.81, "bare_electron_affinity_eV": 0.04}, "film": {"formula": "ZrN", "space_group": "Fm-3m", "lattice_lengths_A": [4.58, 4.58, 4.58], "face": "(100)", "cells_in_the_ending": 1, "outer_planes_before_relaxing": "ZrN, ZrN at 2.3 Å", "on_the_relaxed_bare_face": "each element's outermost atom lies at a depth of 0.0 Å for N and 0.1 Å for Zr", "note": "The lattice lengths are the unstrained crystal's, and the bare levels the strained film's.", "bare_work_function_eV": 2.14}, "fit": "5 cells of ZrN(100) on 4 of SrO(100), with [031] along [011], in 53.0 Å² and 116 atoms; the film is strained by +0.5% and +0.5% in the plane and +0.1% along its normal", "values": {"electron_barrier_eV": 0.59, "hole_barrier_eV": 4.18, "work_of_separation_J_per_m2": 0.7, "shortest_distance_across_A": 2.12, "interface_dipole_eV": 1.51}, "standard_errors": {"electron_barrier_eV": 0.05, "hole_barrier_eV": 0.05, "interface_dipole_eV": 0.05}, "definitions": {"electron_barrier_eV": "The substrate's conduction edge less the Fermi level.", "hole_barrier_eV": "The Fermi level less the substrate's valence edge.", "work_of_separation_J_per_m2": "The energy to part the interface into two relaxed slabs, with the film still strained.", "shortest_distance_across_A": "The shortest distance between an atom of the substrate and one of the film.", "interface_dipole_eV": "How far joining raises the film's levels against the substrate's, from where a common vacuum level puts them.", "standard_errors": "Rough allowances for tied endings, a field in a slab, charge in r²SCAN's bands or a semimetal's gap on the k-mesh. They aren't statistical, and leave out the method's own error."}, "search": ["the learned potential PET-MAD, with D3's dispersion, relaxed 32 placings, and has a work of separation of 0.85 J/m² for this one", "SrO ends, before relaxing and in one cell of its face, in SrO, SrO at 2.6 Å", "ZrN ends, before relaxing and in one cell of its face, in ZrN, ZrN at 2.3 Å"], "other_endings": [], "bonding": "shortest distance across 2.12 Å (Zr–O, the film's atom first); contacts within 1.17 times their covalent radii and 0.7 Å of both atoms' shortest: Zr–O 1.9 per nm² at 2.12 Å, N–Sr 3.8 per nm² at 3.10 Å, Zr–Sr 7.5 per nm² at 3.40 Å", "structure": {"cell_A": [[7.282, 0.0, 0.0], [0.0, 7.282, 0.0], [0.0, 0.0, 43.2]], "symbols": "Sr O Sr O Sr O Sr O Sr O Sr O Sr O Sr O Sr O Sr O Sr O Sr O Sr O Sr O Sr O Sr O Sr O Sr O Sr O Sr O Sr O Sr O Sr O Sr O Sr O Sr O Sr O Sr O Zr N Zr N Zr N Zr N Zr N Zr N Zr N Zr N Zr N Zr N Zr N Zr N Zr N Zr N Zr N Zr N Zr N Zr N Zr N Zr N Zr N Zr N Zr N Zr N Zr N Zr N Zr N Zr N Zr N Zr N", "substrate_atoms": 56, "positions_from_the_learned_potential_A": [[7.28, 0.0, 6.59], [1.82, 1.82, 6.66], [1.82, 1.82, 9.14], [7.28, 0.0, 9.14], [0.0, 0.0, 11.72], [1.82, 1.82, 11.72], [1.82, 1.82, 14.29], [0.0, 0.0, 14.29], [0.0, 0.0, 16.87], [1.82, 1.82, 16.87], [1.82, 1.82, 19.45], [7.26, 0.04, 19.5], [0.13, 0.05, 22.05], [1.82, 1.83, 21.9], [7.28, 3.64, 6.59], [1.82, 5.46, 6.66], [1.82, 5.46, 9.14], [7.28, 3.64, 9.14], [-0.0, 3.64, 11.72], [1.82, 5.46, 11.72], [1.82, 5.46, 14.29], [-0.0, 3.64, 14.29], [-0.0, 3.64, 16.87], [1.82, 5.46, 16.87], [1.82, 5.46, 19.42], [7.24, 3.61, 19.5], [7.23, 3.75, 22.05], [1.82, 5.47, 21.82], [3.64, 0.0, 6.59], [5.46, 1.82, 6.66], [5.46, 1.82, 9.14], [3.64, 0.0, 9.14], [3.64, -0.0, 11.72], [5.46, 1.82, 11.72], [5.46, 1.82, 14.29], [3.64, -0.0, 14.29], [3.64, -0.0, 16.87], [5.46, 1.82, 16.87], [5.46, 1.82, 19.35], [3.69, 0.03, 19.5], [3.71, 7.16, 22.04], [5.47, 1.8, 22.69], [3.64, 3.64, 6.59], [5.46, 5.46, 6.66], [5.46, 5.46, 9.14], [3.64, 3.64, 9.14], [3.64, 3.64, 11.72], [5.46, 5.46, 11.72], [5.46, 5.46, 14.29], [3.64, 3.64, 14.29], [3.64, 3.64, 16.87], [5.46, 5.46, 16.87], [5.47, 5.46, 19.45], [3.67, 3.6, 19.5], [3.53, 3.59, 22.04], [5.46, 5.45, 21.9], [1.84, 5.43, 36.42], [4.03, 4.7, 36.61], [2.57, 0.33, 34.24], [1.84, 5.43, 34.27], [1.84, 5.43, 31.96], [6.94, 6.16, 31.96], [2.57, 0.33, 29.67], [1.84, 5.43, 29.67], [1.84, 5.43, 27.42], [2.56, 0.34, 27.38], [2.52, 0.34, 25.26], [1.84, 5.43, 25.12], [3.3, 2.52, 36.42], [5.48, 1.79, 36.61], [4.02, 4.7, 34.24], [3.3, 2.52, 34.27], [3.3, 2.52, 31.96], [1.11, 3.24, 31.96], [4.03, 4.7, 29.67], [3.3, 2.52, 29.67], [3.33, 2.51, 27.39], [4.03, 4.71, 27.38], [4.03, 4.75, 25.26], [3.31, 2.55, 25.02], [6.21, 3.97, 36.42], [1.11, 3.25, 36.61], [6.94, 6.16, 34.24], [6.21, 3.97, 34.27], [6.21, 3.97, 31.96], [4.03, 4.7, 31.96], [6.94, 6.16, 29.67], [6.21, 3.97, 29.67], [6.2, 3.94, 27.39], [6.93, 6.15, 27.37], [6.93, 6.11, 25.26], [6.24, 3.96, 25.02], [0.38, 1.06, 36.42], [2.57, 0.33, 36.61], [1.11, 3.24, 34.24], [0.38, 1.06, 34.27], [0.38, 1.06, 31.96], [5.48, 1.79, 31.96], [1.11, 3.24, 29.67], [0.38, 1.06, 29.67], [0.34, 1.07, 27.39], [1.12, 3.24, 27.37], [1.15, 3.23, 25.26], [0.37, 1.03, 25.02], [4.75, 6.89, 36.42], [6.94, 6.16, 36.61], [5.48, 1.79, 34.24], [4.75, 6.88, 34.27], [4.75, 6.89, 31.96], [2.57, 0.33, 31.96], [5.48, 1.79, 29.67], [4.75, 6.89, 29.67], [4.76, 6.92, 27.39], [5.48, 1.79, 27.32], [5.47, 1.79, 24.77], [4.72, 6.9, 25.02]], "relaxed_positions_A": [[7.28, 0.0, 6.59], [1.82, 1.82, 6.66], [1.82, 1.82, 9.14], [7.28, 0.0, 9.14], [0.0, 0.0, 11.72], [1.82, 1.82, 11.72], [1.82, 1.82, 14.29], [0.0, 0.0, 14.29], [0.0, 0.0, 16.87], [1.82, 1.82, 16.87], [1.82, 1.82, 19.45], [7.26, 0.04, 19.48], [0.13, 0.07, 22.06], [1.82, 1.82, 21.89], [7.28, 3.64, 6.59], [1.82, 5.46, 6.66], [1.82, 5.46, 9.14], [7.28, 3.64, 9.14], [0.0, 3.64, 11.72], [1.82, 5.46, 11.72], [1.82, 5.46, 14.29], [0.0, 3.64, 14.29], [0.0, 3.64, 16.87], [1.82, 5.46, 16.87], [1.82, 5.46, 19.43], [7.24, 3.62, 19.48], [7.22, 3.76, 22.06], [1.82, 5.46, 21.83], [3.64, 0.0, 6.59], [5.46, 1.82, 6.66], [5.46, 1.82, 9.14], [3.64, 0.0, 9.14], [3.64, 0.0, 11.72], [5.46, 1.82, 11.72], [5.46, 1.82, 14.29], [3.64, 0.0, 14.29], [3.64, 0.0, 16.87], [5.46, 1.82, 16.87], [5.46, 1.82, 19.38], [3.68, 0.02, 19.48], [3.71, 7.15, 22.06], [5.47, 1.81, 22.64], [3.64, 3.64, 6.59], [5.46, 5.46, 6.66], [5.46, 5.46, 9.14], [3.64, 3.64, 9.14], [3.64, 3.64, 11.72], [5.46, 5.46, 11.72], [5.46, 5.46, 14.29], [3.64, 3.64, 14.29], [3.64, 3.64, 16.87], [5.46, 5.46, 16.87], [5.46, 5.46, 19.45], [3.67, 3.6, 19.48], [3.52, 3.57, 22.06], [5.46, 5.45, 21.89], [1.84, 5.43, 36.37], [4.02, 4.71, 36.57], [2.56, 0.34, 34.19], [1.84, 5.43, 34.22], [1.84, 5.43, 31.92], [6.93, 6.16, 31.92], [2.56, 0.34, 29.63], [1.84, 5.43, 29.63], [1.84, 5.43, 27.38], [2.55, 0.34, 27.33], [2.53, 0.35, 25.21], [1.84, 5.43, 25.07], [3.29, 2.52, 36.37], [5.48, 1.79, 36.57], [4.02, 4.7, 34.19], [3.29, 2.52, 34.22], [3.29, 2.52, 31.92], [1.11, 3.25, 31.92], [4.02, 4.71, 29.63], [3.29, 2.52, 29.63], [3.34, 2.51, 27.36], [4.03, 4.72, 27.33], [4.03, 4.74, 25.2], [3.3, 2.55, 25.0], [6.21, 3.98, 36.37], [1.11, 3.25, 36.57], [6.93, 6.16, 34.19], [6.21, 3.98, 34.22], [6.21, 3.98, 31.92], [4.02, 4.71, 31.92], [6.93, 6.16, 29.63], [6.21, 3.98, 29.63], [6.2, 3.93, 27.36], [6.93, 6.14, 27.33], [6.92, 6.13, 25.2], [6.23, 3.97, 25.0], [0.38, 1.06, 36.37], [2.57, 0.34, 36.57], [1.11, 3.25, 34.19], [0.38, 1.06, 34.22], [0.38, 1.06, 31.92], [5.48, 1.79, 31.92], [1.11, 3.25, 29.63], [0.38, 1.06, 29.63], [0.34, 1.07, 27.36], [1.12, 3.24, 27.33], [1.14, 3.23, 25.2], [0.37, 1.04, 25.0], [4.75, 6.89, 36.37], [6.94, 6.16, 36.57], [5.48, 1.79, 34.19], [4.75, 6.89, 34.22], [4.75, 6.89, 31.92], [2.56, 0.34, 31.92], [5.48, 1.79, 29.63], [4.75, 6.89, 29.63], [4.76, 6.93, 27.36], [5.48, 1.79, 27.26], [5.47, 1.8, 24.76], [4.72, 6.9, 25.0]], "largest_force_eV_per_A": 0.027}, "notes_on_the_results": {"warnings": ["The slab of SrO carries a field, by which its levels are put 0.35 eV lower at the interface than in its middle. The values are less sure for that."]}, "run_times": ["structure search with the learned potential PET-MAD and D3 (116 atoms): 94 s on 16 vCPUs (Intel Xeon).", "r²SCAN+rVV10 potentials and edges of a bulk crystal in our DFT code (2 atoms): 6 s on 16 vCPUs (Intel Xeon).", "HSE06 band edges of a bulk crystal in our DFT code (2 atoms): 6 s on 16 vCPUs (Intel Xeon).", "r²SCAN+rVV10 relaxation of a slab in our DFT code (116 atoms): 534 s on 16 vCPUs (AMD EPYC).", "r²SCAN+rVV10 single point of a slab in our DFT code (116 atoms): 1,265 s on 16 vCPUs (AMD EPYC).", "r²SCAN+rVV10 relaxation of a slab in our DFT code, 2 runs (56 to 60 atoms): 25 to 35 s each on 16 vCPUs (AMD EPYC).", "r²SCAN+rVV10 single point of a slab in our DFT code, 2 runs (56 to 60 atoms): 42 to 87 s each on 16 vCPUs (AMD EPYC, Intel Xeon)."]}